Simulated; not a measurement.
{"formula": "NiHf2S4", "space_group": "Cm", "property": "elastic stiffness", "method": {"name": "r²SCAN, from the stresses under strains of about 1% with the atoms relaxed, at 0 K", "program": "dft", "known_error": "In our tests of r²SCAN on semiconductors and insulators without moments, the bulk modulus was typically 6% from the measured one (167 crystals), and the shear modulus 4%, mostly too high (57)."}, "notes": ["The constants are the independent ones, in Voigt's notation, with x along a and y in the plane of a and b.", "The first three moduli are a polycrystal's, as Hill's means of Reuss's and Voigt's bounds, and they give the sound speeds and the Debye temperature. The hydrostatic bulk modulus is a single crystal's, in the limit of zero pressure. The minimum conductivity is Cahill's estimate of what vibrations alone would carry in the same solid fully disordered, at high temperature, and isn't the crystal's.", "An elastically stable crystal can still have unstable vibrations.", "The values leave out spin–orbit coupling."], "caution": "The crystal's structure or ground state is in some doubt; see the notes after the results.", "structure": {"cell": {"a": 13.202, "b": 3.657, "c": 6.251, "beta": 118.33}, "sites": [["Ni", "2a", 0, 0, 0], ["Hf", "2a", 0.1776, 0, 0.5025], ["Hf", "2a", 0.6718, 0, 0.0093], ["S", "2a", 0.0508, 0, 0.7089], ["S", "2a", 0.3012, 0, 0.2972], ["S", "2a", 0.5464, 0, 0.2173], ["S", "2a", 0.8017, 0, 0.798]], "relaxed_in": "r²SCAN", "starting_structure": "a guess, made by putting other elements into another crystal's structure, and relaxing or resizing it with learned potentials"}, "values": {"bulk_modulus_GPa": 79.8, "shear_modulus_GPa": 46.4, "young_modulus_GPa": 117, "poisson_ratio": 0.26, "elastically_stable": true, "elastic_constants_GPa": {"C11": 123, "C12": 30.7, "C13": 56.8, "C22": 183, "C23": 56.5, "C33": 135, "C44": 64.1, "C55": 53.6, "C66": 31.4, "C15": -1.3, "C25": 2.6, "C35": -20.4, "C46": -8.1}, "density_g_per_cm3": 6.8, "hydrostatic_bulk_modulus_GPa": 78.6, "bulk_modulus_bounds_GPa": [78.6, 81.1], "shear_modulus_bounds_GPa": [43.1, 49.7], "universal_anisotropy_index": 0.79, "bulk_over_shear_modulus": 1.72, "young_moduli_along_x_y_z_GPa": [98.4, 157, 91.3], "linear_compressibilities_along_x_y_z_per_TPa": [5.49, 3.32, 3.91], "longitudinal_sound_speed_km_per_s": 4.56, "transverse_sound_speed_km_per_s": 2.61, "mean_sound_speed_km_per_s": 2.9, "debye_temperature_K": 324, "minimum_lattice_thermal_conductivity_W_per_m_K": 0.77}, "ground_state": {"method": "r²SCAN", "program": "dft", "energy_above_hull_meV_per_atom": 13, "magnetic_order": "none"}, "notes_on_the_results": {"notes": ["The remaining notes are on the crystal's structure and ground state.", "In r²SCAN, a gap as narrow as this crystal's is often half the real one, or less."]}, "run_times": {"this_property": ["r²SCAN relaxation in a fixed cell for the elastic constants, 8 runs (7 atoms, 3,971 k-points): from 8.3 min to 17 min (both of those: 6 steps) on 16 vCPUs (AMD EPYC), summing to 1.7 h."]}}